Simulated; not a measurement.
{"material": "P6₃/mcm Y₅Si₃(0001) on R-3m KLaS₂(0001)", "family": "metals on semiconductors and insulators", "design": {"substrate": "KLaS2", "film": "Y5Si3", "fit": 1}, "method": "One abrupt interface between two stoichiometric slabs in vacuum, at 0 K, with the film strained to the substrate. Indices are on the axes of each space group's standard setting. Each crystal was relaxed beforehand in r²SCAN+rVV10 in VASP. The learned potential PET-MAD ranked its faces and endings, and with D3 chose the arrangement, and but for magnetic metals and some other magnets set the film's thinning and inner displacements and each slab's far face, which DFT holds as they are. r²SCAN+rVV10 in our DFT code (PAW, 480 eV, dipole correction) relaxed up to 6 Å on each side of the interface, and the same atoms of each slab alone, for up to three pairs of endings. The values are those of the pair with the highest work of separation less the cost of its two cuts, which is the potential's less what the bare slabs gain in DFT. Band edges are those of the unstrained bulk crystals in HSE06, plus any spin–orbit shift from r²SCAN in VASP, lined up by the atoms' potentials in each slab's middle, and followed to the interface along any field there.", "check_against_measurements": {"summary": "The barriers were compared with published measurements on 249 pairs, whatever face was measured and with a pair's two barriers related by its measured gap, and were 0.45 eV off for electrons and 0.53 for holes (root mean square), with the largest misses on wide gaps. Their differences between two substrates under one metal beat predicting none, though for electrons only narrowly without the gaps of over 5 eV, but those between two metals on one substrate didn't: they were 0.44 eV off against 0.38, though 70% of those measured at 0.2 eV or more had the right sign. The works were compared with those of 62 pairs, mostly from liquid drops on ceramics or glass and then raised by 28% (the median by which the solid metals' calculated surface energies exceed their liquids' measured surface tensions), and were 0.76 J/m² too high on average, most of all on nitrides, SiC and diamond, and their differences were worse than predicting none (1.04 against 0.54 J/m²). The dipole is unchecked. Where two metals' barriers were calculated to differ by 0.65 eV or more, the measured difference was typically a third of that, so a ranking of metals is the calculation's, and may not hold in real contacts. The 25 electron barriers that were calculated at 0.6 eV or less, with 1.5 eV or more for holes, were 0.5 eV too low on average. About a fifth of the library was added after this comparison: most of its magnets, ordered alloys and semimetals, every crystal of over 24 atoms, and those with Pr, Nd or a noble gas. Eleven electron barriers with those metals, seven of them Cr's, were then 0.77 eV off, or 0.43 without Cr on BN, which was 2.2 eV too low. Three more were stopped unfinished.", "properties": {"electron barrier": {"bar": "missed, with an error in a change of substrate of 0.63 eV, against a bar of 0.40 and 1.31 for predicting no change", "least_change_taken_as_resolved": "0.65 eV"}, "hole barrier": {"bar": "missed, with an error in a change of substrate of 0.80 eV, against a bar of 0.40 and 1.71 for predicting no change", "least_change_taken_as_resolved": "0.8 eV"}}, "failed": {"a barrier's change between two metals on one substrate": "an error of 0.44 eV, against a bar of 0.40 and 0.38 for predicting no change", "work of separation": "an error in a change of 1.04 J/m², against a bar of 0.45 and 0.54 for predicting no change"}}, "known_limit": "Against measurements of liquid metals on crystals with a gap, this method's works of separation did worse than predicting no change. They are those of ideal, clean faces, and can be many times the measured ones, above all on diamond, SiC and nitrides. Our DFT code often warns that a k-mesh, which is shifted off Γ, lacks the crystal's symmetry. For 107 bulk crystals with that warning, the HSE06 gaps were within 0.1 eV of VASP's. Its effect on the slabs is untested.", "warnings": ["Nothing tests how far the two crystals would react in time, or whether this interface could be grown. Other faces, endings or oxygen contents can give very different values."], "caution": "Some of these results are doubtful; see the notes after them.", "substrate": {"formula": "KLaS2", "space_group": "R-3m", "lattice_lengths_A": [4.272, 4.272, 21.785], "face": "(0001)", "cells_in_the_ending": 2, "outer_planes_before_relaxing": "K, S₂ at 2.1 Å", "on_the_relaxed_bare_face": "each element's outermost atom lies at a depth of 0.0 Å for K, 1.7 Å for S and 3.2 Å for La", "hse06_gap_eV": 3.45, "r2scan_rvv10_gap_without_spin_orbit_coupling_eV": 2.95, "spin_orbit_coupling_included": true, "bare_ionisation_energy_eV": 3.09, "bare_electron_affinity_eV": -0.36}, "film": {"formula": "Y5Si3", "space_group": "P6_3/mcm", "lattice_lengths_A": [8.437, 8.437, 6.378], "face": "(0001)", "cells_in_the_ending": 1, "outer_planes_before_relaxing": "Y₂, Y₃Si₃ at 1.6 Å", "on_the_relaxed_bare_face": "each element's outermost atom lies at a depth of 0.0 Å for Y and 1.4 Å for Si", "note": "The lattice lengths are the unstrained crystal's, and the bare levels the strained film's.", "bare_work_function_eV": 2.38}, "fit": "1 cell of Y₅Si₃(0001) on 4 of KLaS₂(0001), with [2-1-10] along [1-210], in 63.2 Å² and 80 atoms; the film is strained by +1.3% and +1.3% in the plane and −0.7% along its normal", "values": {"electron_barrier_eV": 0.31, "hole_barrier_eV": 3.13, "work_of_separation_J_per_m2": 1.1, "shortest_distance_across_A": 2.74, "interface_dipole_eV": 2.42}, "standard_errors": {"electron_barrier_eV": 0.06, "hole_barrier_eV": 0.06, "interface_dipole_eV": 0.06}, "definitions": {"electron_barrier_eV": "The substrate's conduction edge less the Fermi level.", "hole_barrier_eV": "The Fermi level less the substrate's valence edge.", "work_of_separation_J_per_m2": "The energy to part the interface into two relaxed slabs, with the film still strained.", "shortest_distance_across_A": "The shortest distance between an atom of the substrate and one of the film.", "interface_dipole_eV": "How far joining raises the film's levels against the substrate's, from where a common vacuum level puts them.", "standard_errors": "Rough allowances for tied endings, a field in a slab, charge in r²SCAN's bands or a semimetal's gap on the k-mesh. They aren't statistical, and leave out the method's own error."}, "search": ["the learned potential PET-MAD, with D3's dispersion, relaxed 32 placings of 3 pairs of endings, and has a work of separation of 1.13 J/m² for this one", "KLaS₂(0001) is made neutral by a partly filled outer plane, and ends, before relaxing and in 2 cells of its face, in K, S₂ at 2.1 Å", "Y₅Si₃ ends, before relaxing and in one cell of its face, in Y₂, Y₃Si₃ at 1.6 Å"], "other_endings": ["in the same DFT with Y₅Si₃ ending in Y, Y₃Si₃ at 1.6 Å (the cut goes through a plane of Y₂, and leaves it partly filled, with Y), which ranks 0.25 J/m² behind: electron barrier 0.87 eV, hole barrier 2.57 eV, dipole +1.95 eV and work of separation 0.85 J/m², with a bare work function of 2.47 eV for Y₅Si₃ and Y–S nearest across (its joined cell's furthest atom, of K, moved 2.47 Å; less sure, for a rearranged joined cell)", "in the same DFT with Y₅Si₃ ending in Y₃Si₃, Y₂ at 1.6 Å, which ranks 0.77 J/m² behind: electron barrier 2.46 eV, hole barrier 0.98 eV, dipole +1.66 eV and work of separation 0.34 J/m², with a bare work function of 3.76 eV for Y₅Si₃ and Si–K nearest across (its joined cell's furthest atom, of K, moved 0.48 Å)"], "bonding": "shortest distance across 2.74 Å (Y–S, the film's atom first); contacts within 1.17 times their covalent radii and 0.7 Å of both atoms' shortest: Y–S 9.5 per nm² at 2.74–2.93 Å, Y–K 3.2 per nm² at 3.03–3.50 Å, Si–K 1.6 per nm² at 3.17 Å", "structure": {"cell_A": [[-8.544, 0.0, 0.0], [4.272, -7.399, 0.0], [0.0, 0.0, 46.08]], "symbols": "K S S La La S S K K S S La La S S K K S S La La S S K K S S La La S S K K S S La La S S K K S S La La S S K Y Y Y Si Si Si Y Y Y Y Y Si Si Si Y Y Y Y Y Si Si Si Y Y Y Y Y Si Si Si Y Y", "substrate_atoms": 48, "positions_from_the_learned_potential_A": [[-2.17, -3.72, 6.57], [-4.25, -4.92, 8.38], [-2.17, -1.25, 8.31], [0.02, -2.46, 9.83], [-4.29, -2.48, 9.93], [-2.11, -3.68, 11.43], [-0.03, -0.02, 11.42], [-2.14, -1.23, 13.48], [-4.27, -4.93, 13.48], [-4.27, -2.47, 15.57], [0.0, -2.47, 15.57], [0.0, -0.0, 17.11], [-2.14, -3.7, 17.11], [-2.14, -1.23, 18.64], [-4.27, -4.93, 18.64], [0.0, -2.47, 20.74], [-4.27, -2.47, 20.74], [-2.1, -3.68, 22.95], [-0.05, -0.01, 22.85], [-4.28, -4.95, 24.36], [-2.1, -1.22, 24.44], [0.13, -2.45, 25.97], [-4.39, -2.51, 25.92], [-2.09, -3.46, 27.63], [-4.31, -0.02, 6.57], [-6.38, -1.22, 8.38], [-0.04, -4.95, 8.31], [2.15, -6.16, 9.83], [-2.16, -6.18, 9.93], [0.03, -7.38, 11.43], [2.11, -3.72, 11.42], [0.0, -4.93, 13.48], [-6.41, -1.23, 13.48], [-2.14, -6.17, 15.57], [2.14, -6.17, 15.57], [2.14, -3.7, 17.11], [-4.27, -0.0, 17.11], [0.0, -4.93, 18.64], [-6.41, -1.23, 18.64], [2.14, -6.17, 20.74], [-2.14, -6.17, 20.74], [0.06, -7.38, 22.94], [2.1, -3.73, 22.87], [-6.43, -1.2, 24.32], [0.01, -4.95, 24.45], [2.28, -6.1, 26.24], [-2.28, -6.19, 26.11], [-4.24, -0.23, 27.84], [-6.15, -3.84, 39.51], [-1.05, -5.82, 39.5], [-1.05, -1.84, 39.5], [-3.08, -3.83, 39.44], [-6.85, -1.08, 39.45], [1.69, -6.59, 39.44], [-4.18, -1.36, 38.24], [-4.17, -6.3, 38.24], [-2.03, -3.83, 36.52], [-7.38, -1.99, 36.52], [1.17, -5.68, 36.52], [-5.12, -3.83, 36.54], [-1.56, -6.71, 36.54], [-1.56, -0.96, 36.54], [-4.17, -6.3, 34.97], [-4.17, -1.37, 34.97], [2.2, -3.83, 33.49], [-0.95, -5.69, 33.44], [-0.93, -1.98, 33.45], [-3.22, -3.81, 33.39], [-6.75, -0.96, 33.36], [1.76, -6.71, 33.37], [-4.14, -1.41, 31.61], [-4.2, -6.27, 31.78], [-1.93, -3.85, 30.64], [-7.36, -2.0, 30.51], [1.15, -5.63, 30.49], [-4.98, -3.98, 29.94], [-1.65, -6.68, 30.37], [-1.49, -0.9, 30.24], [-4.16, -6.55, 28.39], [-6.43, -3.64, 27.45]], "relaxed_positions_A": [[-2.17, -3.72, 6.57], [-4.25, -4.92, 8.38], [-2.17, -1.25, 8.31], [0.02, -2.46, 9.83], [-4.29, -2.48, 9.93], [-2.11, -3.68, 11.43], [-0.03, -0.02, 11.42], [-2.14, -1.23, 13.48], [-4.27, -4.93, 13.48], [-4.27, -2.47, 15.57], [0.0, -2.47, 15.57], [0.0, 0.0, 17.11], [-2.14, -3.7, 17.11], [-2.14, -1.23, 18.64], [-4.27, -4.93, 18.64], [0.0, -2.47, 20.74], [-4.27, -2.47, 20.74], [-2.1, -3.67, 22.89], [-0.05, -0.0, 22.79], [-4.28, -4.93, 24.27], [-2.1, -1.19, 24.43], [0.09, -2.31, 26.06], [-4.41, -2.52, 25.9], [-2.18, -3.6, 27.63], [-4.31, -0.02, 6.57], [-6.38, -1.22, 8.38], [-0.04, -4.95, 8.31], [2.15, -6.16, 9.83], [-2.16, -6.18, 9.93], [0.03, -7.38, 11.43], [2.11, -3.72, 11.42], [0.0, -4.93, 13.48], [-6.41, -1.23, 13.48], [-2.14, -6.17, 15.57], [2.14, -6.17, 15.57], [2.14, -3.7, 17.11], [-4.27, 0.0, 17.11], [0.0, -4.93, 18.64], [-6.41, -1.23, 18.64], [2.14, -6.17, 20.74], [-2.14, -6.17, 20.74], [0.04, -7.34, 22.9], [2.09, -3.71, 22.83], [-6.43, -1.18, 24.29], [-0.0, -4.87, 24.46], [2.27, -6.08, 26.19], [-2.29, -6.2, 26.01], [-4.29, -0.19, 27.79], [-6.11, -3.85, 39.49], [-1.01, -5.83, 39.48], [-1.01, -1.86, 39.48], [-3.05, -3.85, 39.42], [-6.82, -1.1, 39.43], [1.73, -6.6, 39.43], [-4.14, -1.38, 38.23], [-4.13, -6.32, 38.23], [-2.0, -3.84, 36.5], [-7.34, -2.0, 36.5], [1.21, -5.69, 36.5], [-5.09, -3.85, 36.52], [-1.52, -6.72, 36.52], [-1.52, -0.97, 36.52], [-4.13, -6.31, 34.95], [-4.13, -1.38, 34.95], [2.23, -3.84, 33.43], [-0.92, -5.71, 33.46], [-0.89, -2.0, 33.46], [-3.2, -3.84, 33.37], [-6.72, -0.94, 33.34], [1.82, -6.76, 33.34], [-4.06, -1.44, 31.59], [-4.17, -6.26, 31.63], [-1.85, -3.89, 30.63], [-7.33, -2.0, 30.47], [1.19, -5.67, 30.46], [-5.04, -3.87, 30.09], [-1.58, -6.73, 30.41], [-1.5, -0.95, 30.15], [-4.2, -7.33, 27.78], [-6.37, -3.61, 27.48]], "largest_force_eV_per_A": 0.036}, "notes_on_the_results": {"warnings": ["The slab of KLaS₂ carries a field, by which its levels are put 0.43 eV lower at the interface than in its middle. The values are less sure for that.", "KLaS₂'s bare levels, and so the dipole, are those of its partly filled plane, and may be far from a real surface's. So may the line-up, where the crystals hardly bond.", "The joined cell has rearranged, moving an atom of Y in Y₅Si₃ by 3.4 Å, and another search could end elsewhere."]}, "run_times": ["structure search with the learned potential PET-MAD and D3 (80 atoms): 205 s on 16 vCPUs (AMD EPYC).", "r²SCAN+rVV10 potentials and edges of a bulk crystal in our DFT code (4 atoms): 7 s on 16 vCPUs (AMD EPYC).", "HSE06 band edges of a bulk crystal in our DFT code (4 atoms): 8 s on 16 vCPUs (AMD EPYC).", "r²SCAN+rVV10 relaxation of a slab in our DFT code (80 atoms): 1,186 s on 16 vCPUs (AMD EPYC).", "r²SCAN+rVV10 single point of a slab in our DFT code (80 atoms): 852 s on 16 vCPUs (Intel Xeon).", "r²SCAN+rVV10 relaxation of a slab in our DFT code, 5 runs (32 to 80 atoms): 26 to 148 s each on 16 vCPUs (AMD EPYC, Intel Xeon).", "r²SCAN+rVV10 single point of a slab in our DFT code, 6 runs (32 to 80 atoms): 20 to 123 s each on 16 vCPUs (AMD EPYC).", "r²SCAN+rVV10 relaxation of a slab in our DFT code (80 atoms): 418 s on 16 vCPUs (AMD EPYC)."]}